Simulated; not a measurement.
{"material": "Pm-3m TiRu(100) on R3c LiNbO₃(11-20)", "family": "metals on semiconductors and insulators", "design": {"substrate": "LiNbO3", "film": "TiRu", "fit": 1}, "method": "One abrupt interface between two stoichiometric slabs in vacuum, at 0 K, with the film strained to the substrate. Each crystal was relaxed beforehand in r²SCAN+rVV10 in VASP. The learned potential PET-MAD ranked its faces and endings, and with D3 chose the arrangement, and but for a ferromagnet set the film's thinning and inner displacements and each slab's far face, which DFT holds as they are. r²SCAN+rVV10 in our DFT code (PAW, 480 eV, dipole correction) relaxed up to 6 Å on each side of the interface, and the same atoms of each slab alone, for up to three pairs of endings. The values are those of the pair with the highest work of separation less what its two cuts cost in the potential. Band edges are those of the unstrained bulk crystals in HSE06, plus any spin–orbit shift from r²SCAN in VASP, lined up by the atoms' potentials in each slab's middle, and followed to the interface along any field there.", "check_against_measurements": {"summary": "The barriers were compared with published measurements on 249 pairs, whatever face was measured and with a pair's two barriers related by its measured gap, and were 0.45 eV off for electrons and 0.53 for holes (root mean square), with the largest misses on wide gaps. Their differences between two substrates under one metal beat predicting none, though for electrons only narrowly without the gaps of over 5 eV, but those between two metals on one substrate didn't: they were 0.44 eV off against 0.38, though 70% of those measured at 0.2 eV or more had the right sign. The works were compared with those of 62 pairs, mostly from liquid drops on ceramics or glass and then raised by 28% (the median by which the solid metals' calculated surface energies exceed their liquids' measured surface tensions), and were 0.76 J/m² too high on average, most of all on nitrides, SiC and diamond, and their differences were worse than predicting none (1.04 against 0.54 J/m²). The dipole is unchecked. Where two metals' barriers were calculated to differ by 0.65 eV or more, the measured difference was typically a third of that, so a ranking of metals is the calculation's, and may not hold in real contacts. The 25 electron barriers that were calculated at 0.6 eV or less, with 1.5 eV or more for holes, were 0.5 eV too low on average. About a fifth of the library was added after this comparison: most of its magnets, ordered alloys and semimetals, every crystal of over 24 atoms, and those with Pr, Nd or a noble gas. Eleven electron barriers with those metals, seven of them Cr's, were then 0.77 eV off, or 0.43 without Cr on BN, which was 2.2 eV too low. Three more were stopped unfinished.", "properties": {"electron barrier": {"bar": "missed, with an error in a change of substrate of 0.63 eV, against a bar of 0.40 and 1.31 for predicting no change", "least_change_taken_as_resolved": "0.65 eV"}, "hole barrier": {"bar": "missed, with an error in a change of substrate of 0.80 eV, against a bar of 0.40 and 1.71 for predicting no change", "least_change_taken_as_resolved": "0.8 eV"}}, "failed": {"a barrier's change between two metals on one substrate": "an error of 0.44 eV, against a bar of 0.40 and 0.38 for predicting no change", "work of separation": "an error in a change of 1.04 J/m², against a bar of 0.45 and 0.54 for predicting no change"}}, "known_limit": "Against measurements of liquid metals on crystals with a gap, this method's works of separation did worse than predicting no change. They are those of ideal, clean faces, and can be many times the measured ones, above all on diamond, SiC and nitrides. Where a line on other endings gives only their values, their warnings weren't printed. Such an ending may have a field, charge in its bands, next to no gap or rearranged atoms, as about half of those in a test of junctions did. Our DFT code often warns that a k-mesh, which is shifted off Γ, lacks the crystal's symmetry. For 107 bulk crystals with that warning, the HSE06 gaps were within 0.1 eV of VASP's. Its effect on the slabs is untested.", "warnings": ["Nothing tests whether the two crystals would react, or whether this interface could be grown. Other faces, endings or oxygen contents can give very different values."], "substrate": {"formula": "LiNbO3", "space_group": "R3c", "lattice_lengths_A": [5.112, 5.112, 13.817], "face": "(11-20)", "cells_in_the_ending": 1, "outer_planes_before_relaxing": "O₂, O at 0.3 Å, Li₂Nb₂ at 1.0 Å, O₂ at 1.8 Å", "hse06_gap_eV": 5.04, "spin_orbit_coupling_included": true, "bare_ionisation_energy_eV": 8.28, "bare_electron_affinity_eV": 3.24}, "film": {"formula": "TiRu", "space_group": "Pm-3m", "lattice_lengths_A": [3.064, 3.064, 3.064], "face": "(100)", "cells_in_the_ending": 1, "outer_planes_before_relaxing": "Ti, Ru at 1.5 Å", "bare_work_function_eV": 4.2}, "fit": "9 cells of TiRu(100) on 2 of LiNbO₃(11-20), with [010] along [1-100], in 81.6 Å² and 232 atoms; the film is strained by +0.2% and −3.6% in the plane and +0.7% along its normal", "values": {"electron_barrier_eV": 0.56, "hole_barrier_eV": 4.48, "work_of_separation_J_per_m2": 3.03, "shortest_distance_across_A": 1.82, "interface_dipole_eV": 0.4}, "standard_errors": {"work_of_separation_J_per_m2": 0.07, "electron_barrier_eV": 0.02, "hole_barrier_eV": 0.02, "interface_dipole_eV": 0.45, "shortest_distance_across_A": 0.03}, "definitions": {"electron_barrier_eV": "The substrate's conduction edge less the Fermi level.", "hole_barrier_eV": "The Fermi level less the substrate's valence edge.", "work_of_separation_J_per_m2": "The energy to part the interface into two relaxed slabs, with the film still strained.", "shortest_distance_across_A": "The shortest distance between an atom of the substrate and one of the film.", "interface_dipole_eV": "How far joining raises the film's levels against the substrate's, from where a common vacuum level puts them.", "standard_errors": "Rough allowances for tied endings, a field in a slab or charge in r²SCAN's bands. They aren't statistical, and leave out the method's own error."}, "search": ["the learned potential PET-MAD, with D3's dispersion, relaxed 32 placings of 4 pairs of endings, and has a work of separation of 3.32 J/m² for this one", "LiNbO₃ ends, before relaxing and in one cell of its face, in O₂, O at 0.3 Å, Li₂Nb₂ at 1.0 Å, O₂ at 1.8 Å", "TiRu ends, before relaxing and in one cell of its face, in Ti, Ru at 1.5 Å"], "other_endings": ["in the same DFT with LiNbO₃ ending in O, O at 0.7 Å, O at 1.0 Å, Li₂Nb₂ at 1.7 Å, which ranks 0.01 J/m² behind: electron barrier 0.59 eV, hole barrier 4.44 eV, dipole −0.51 eV and work of separation 2.89 J/m²", "in the same DFT with TiRu ending in Ru, Ti at 1.5 Å, which ranks 1.11 J/m² behind: electron barrier 1.21 eV, hole barrier 3.82 eV, dipole −0.53 eV and work of separation 1.93 J/m²", "another pair of endings ties with the first, in this ranking or in the potential's alone, so its values could have come first"], "bonding": "shortest distance across 1.82 Å (Ti–O, the film's atom first); contacts within 1.17 times their covalent radii and 0.7 Å of both atoms' shortest: Ti–O 12.3 per nm² at 1.82–2.18 Å, Ti–Nb 1.2 per nm² at 2.78 Å, Ru–Nb 1.2 per nm² at 3.59 Å", "structure": {"cell_A": [[-4.778, 7.455, 0.0], [-6.163, -7.455, 0.0], [0.0, 0.0, 46.08]], "symbols": "O O O Li Li Nb Nb O O O O O O Li Li Nb Nb O O O O O O Li Li Nb Nb O O O O O O Li Li Nb Nb O O O O O O Li Li Nb Nb O O O O O O Li Li Nb Nb O O O O O O Li Li Nb Nb O O O O O O Li Li Nb Nb O O O O O O Li Li Nb Nb O O O O O O Li Li Nb Nb O O O O O O Li Li Nb Nb O O O O O O Li Li Nb Nb O O O O O O Li Li Nb Nb O O O O O O Li Li Nb Nb O O O O O O Li Li Nb Nb O O O O O O Li Li Nb Nb O O O Ru Ti Ru Ti Ru Ti Ru Ti Ru Ti Ru Ti Ru Ti Ru Ti Ru Ti Ru Ti Ru Ti Ru Ti Ru Ti Ru Ti Ru Ti Ru Ti Ru Ti Ru Ti Ru Ti Ru Ti Ru Ti Ru Ti Ru Ti Ru Ti Ru Ti Ru Ti Ru Ti Ru Ti Ru Ti Ru Ti Ru Ti Ru Ti Ru Ti Ru Ti Ru Ti Ru Ti", "substrate_atoms": 160, "positions_from_the_learned_potential_A": [[-6.89, -0.92, 7.06], [-3.0, 2.19, 7.19], [-4.89, 4.11, 7.29], [-8.11, -3.66, 7.83], [-2.64, 0.3, 7.8], [-4.55, 2.32, 8.1], [-4.82, 5.93, 7.97], [-4.74, 0.36, 8.13], [-8.93, -2.02, 8.82], [-7.12, -4.77, 9.03], [-3.76, 2.8, 9.73], [-6.18, -1.84, 9.67], [-2.19, 0.34, 9.86], [-5.6, -0.09, 10.69], [-5.21, 3.83, 10.62], [-8.13, -1.64, 10.46], [-2.07, 2.08, 10.54], [-7.93, -3.35, 11.2], [-6.49, -5.72, 11.47], [-9.52, -0.95, 11.51], [-6.73, -0.99, 12.12], [-3.04, 1.81, 12.19], [-4.49, 4.07, 12.45], [-8.55, -3.73, 13.11], [-2.73, 0.0, 13.11], [-4.92, 2.1, 13.11], [-4.58, 5.83, 13.11], [-4.84, 0.35, 13.78], [-8.84, -1.94, 14.01], [-7.07, -4.7, 14.1], [-3.65, 2.76, 14.68], [-6.11, -1.94, 14.77], [-2.1, 0.35, 15.0], [-5.47, 0.0, 15.67], [-5.12, 3.73, 15.67], [-8.0, -1.62, 15.67], [-2.19, 2.1, 15.67], [-7.92, -3.38, 16.33], [-6.45, -5.66, 16.57], [-9.46, -0.97, 16.66], [-6.73, -0.97, 17.23], [-3.03, 1.79, 17.32], [-4.49, 4.07, 17.56], [-8.55, -3.73, 18.22], [-2.73, 0.0, 18.22], [-4.92, 2.1, 18.22], [-4.58, 5.83, 18.22], [-4.84, 0.35, 18.89], [-8.84, -1.94, 19.13], [-7.07, -4.7, 19.21], [-3.65, 2.76, 19.79], [-6.11, -1.94, 19.88], [-2.1, 0.35, 20.12], [-5.47, 0.0, 20.78], [-5.12, 3.73, 20.78], [-8.0, -1.62, 20.78], [-2.19, 2.1, 20.78], [-7.92, -3.38, 21.44], [-6.46, -5.66, 21.78], [-9.49, -0.96, 21.79], [-6.78, -0.95, 22.41], [-3.0, 1.84, 22.48], [-4.53, 4.06, 22.71], [-2.43, 3.71, 23.27], [-2.78, 0.08, 23.23], [-4.94, 2.11, 23.35], [-4.57, 5.85, 23.3], [-4.77, 0.31, 24.02], [-8.88, -1.93, 24.23], [-6.9, -4.58, 24.51], [-3.62, 2.79, 24.98], [-6.06, -1.92, 25.05], [-2.07, 0.32, 25.39], [-5.37, 0.02, 25.84], [-5.16, 3.6, 25.82], [-7.86, -1.76, 25.81], [-2.08, 2.17, 25.83], [-7.7, -3.42, 26.93], [-6.36, -5.92, 27.01], [-9.57, -1.26, 26.95], [-1.42, -0.92, 7.06], [-8.47, 2.19, 7.19], [-5.58, -3.34, 7.29], [-7.41, 3.79, 7.83], [-8.11, 0.3, 7.8], [-5.24, -5.13, 8.1], [-5.51, -1.53, 7.97], [-10.21, 0.36, 8.13], [-3.46, -2.02, 8.82], [-6.42, 2.68, 9.03], [-4.46, -4.66, 9.73], [-5.49, 5.62, 9.67], [-7.66, 0.34, 9.86], [-0.13, -0.09, 10.69], [-5.9, -3.63, 10.62], [-2.66, -1.64, 10.46], [-7.54, 2.08, 10.54], [-7.24, 4.1, 11.2], [-5.8, 1.73, 11.47], [-4.05, -0.95, 11.51], [-1.26, -0.99, 12.12], [-8.51, 1.81, 12.19], [-5.18, -3.38, 12.45], [-7.86, 3.73, 13.11], [-8.2, 0.0, 13.11], [-5.61, -5.35, 13.11], [-5.27, -1.62, 13.11], [-10.31, 0.35, 13.78], [-3.37, -1.94, 14.01], [-6.38, 2.76, 14.1], [-4.34, -4.7, 14.68], [-5.41, 5.52, 14.77], [-7.57, 0.35, 15.0], [-10.94, 0.0, 15.67], [-5.81, -3.73, 15.67], [-2.53, -1.62, 15.67], [-7.66, 2.1, 15.67], [-7.22, 4.07, 16.33], [-5.76, 1.79, 16.57], [-3.99, -0.97, 16.66], [-1.26, -0.97, 17.23], [-8.5, 1.79, 17.32], [-5.18, -3.38, 17.56], [-7.86, 3.73, 18.22], [-8.2, 0.0, 18.22], [-5.61, -5.35, 18.22], [-5.27, -1.62, 18.22], [-10.31, 0.35, 18.89], [-3.37, -1.94, 19.13], [-6.38, 2.76, 19.21], [-4.34, -4.7, 19.79], [-5.41, 5.52, 19.88], [-7.57, 0.35, 20.12], [-10.94, 0.0, 20.78], [-5.81, -3.73, 20.78], [-2.53, -1.62, 20.78], [-7.66, 2.1, 20.78], [-7.22, 4.07, 21.44], [-5.77, 1.76, 21.71], [-4.03, -0.95, 21.79], [-1.3, -0.95, 22.4], [-8.48, 1.8, 22.49], [-5.18, -3.37, 22.73], [-7.8, 3.6, 23.37], [-8.35, -0.03, 23.22], [-5.52, -5.34, 23.36], [-5.25, -1.57, 23.26], [-10.27, 0.34, 24.02], [-3.34, -2.05, 24.18], [-6.37, 2.68, 24.38], [-4.24, -4.83, 25.05], [-5.36, 5.56, 25.06], [-7.6, 0.14, 26.02], [-10.59, 0.02, 25.87], [-5.58, -3.69, 25.71], [-2.44, -1.58, 25.69], [-7.58, 2.14, 26.23], [-6.98, 4.15, 26.62], [-5.61, 1.77, 26.7], [-4.01, -1.05, 26.71], [-1.87, -1.35, 39.02], [-1.38, 0.72, 37.75], [-1.87, -1.35, 36.11], [-1.38, 0.72, 34.63], [-1.87, -1.36, 33.06], [-1.39, 0.7, 31.55], [-1.88, -1.35, 29.98], [-1.36, 0.81, 28.4], [-4.46, -3.01, 39.02], [-3.96, -0.94, 37.75], [-4.46, -3.01, 36.11], [-3.96, -0.94, 34.63], [-4.46, -3.01, 33.06], [-3.97, -0.94, 31.56], [-4.49, -3.02, 29.97], [-4.01, -0.95, 28.55], [-7.04, -4.67, 39.02], [-6.55, -2.6, 37.75], [-7.04, -4.67, 36.11], [-6.55, -2.59, 34.63], [-7.04, -4.67, 33.08], [-6.54, -2.58, 31.57], [-7.06, -4.69, 30.05], [-6.7, -2.57, 28.53], [-5.06, 3.62, 39.02], [-4.56, 5.69, 37.75], [-5.06, 3.62, 36.11], [-4.56, 5.69, 34.63], [-5.06, 3.62, 33.06], [-4.57, 5.69, 31.56], [-5.03, 3.64, 29.96], [-4.43, 5.77, 28.48], [-7.64, 1.96, 39.02], [-7.15, 4.03, 37.75], [-7.64, 1.96, 36.11], [-7.15, 4.03, 34.63], [-7.65, 1.96, 33.04], [-7.15, 4.03, 31.54], [-7.65, 1.96, 29.88], [-7.2, 4.05, 28.53], [-10.23, 0.3, 39.02], [-4.96, -5.08, 37.75], [-10.23, 0.3, 36.11], [-4.95, -5.08, 34.63], [-10.23, 0.3, 33.06], [-4.95, -5.08, 31.53], [-10.22, 0.29, 30.0], [-5.08, -5.26, 28.33], [-3.46, 1.13, 39.02], [-2.97, 3.2, 37.75], [-3.46, 1.13, 36.11], [-2.97, 3.2, 34.63], [-3.47, 1.13, 33.07], [-2.97, 3.2, 31.56], [-3.45, 1.14, 30.01], [-2.79, 3.17, 28.45], [-6.05, -0.52, 39.02], [-5.56, 1.54, 37.75], [-6.05, -0.52, 36.11], [-5.56, 1.55, 34.63], [-6.05, -0.52, 33.06], [-5.56, 1.55, 31.54], [-6.07, -0.51, 29.97], [-5.49, 1.61, 28.5], [-8.63, -2.18, 39.02], [-8.14, -0.11, 37.75], [-8.64, -2.18, 36.11], [-8.14, -0.11, 34.63], [-8.63, -2.18, 33.08], [-8.13, -0.1, 31.5], [-8.62, -2.17, 30.05], [-8.17, -0.18, 28.11]], "relaxed_positions_A": [[-6.89, -0.92, 7.06], [-3.0, 2.19, 7.19], [-4.89, 4.11, 7.29], [-8.11, -3.66, 7.83], [-2.64, 0.3, 7.8], [-4.55, 2.32, 8.1], [-4.82, 5.93, 7.97], [-4.74, 0.36, 8.13], [-8.93, -2.02, 8.82], [-7.12, -4.77, 9.03], [-3.76, 2.8, 9.73], [-6.18, -1.84, 9.67], [-2.19, 0.34, 9.86], [-5.6, -0.09, 10.69], [-5.21, 3.83, 10.62], [-8.13, -1.64, 10.46], [-2.07, 2.08, 10.54], [-7.93, -3.35, 11.2], [-6.49, -5.72, 11.47], [-9.52, -0.95, 11.51], [-6.73, -0.99, 12.12], [-3.04, 1.81, 12.19], [-4.49, 4.07, 12.45], [-8.55, -3.73, 13.11], [-2.73, 0.0, 13.11], [-4.92, 2.1, 13.11], [-4.58, 5.83, 13.11], [-4.84, 0.35, 13.78], [-8.84, -1.94, 14.01], [-7.07, -4.7, 14.1], [-3.65, 2.76, 14.68], [-6.11, -1.94, 14.77], [-2.1, 0.35, 15.0], [-5.47, 0.0, 15.67], [-5.12, 3.73, 15.67], [-8.0, -1.62, 15.67], [-2.19, 2.1, 15.67], [-7.92, -3.38, 16.33], [-6.45, -5.66, 16.57], [-9.46, -0.97, 16.66], [-6.73, -0.97, 17.23], [-3.03, 1.79, 17.32], [-4.49, 4.07, 17.56], [-8.55, -3.73, 18.22], [-2.73, 0.0, 18.22], [-4.92, 2.1, 18.22], [-4.58, 5.83, 18.22], [-4.84, 0.35, 18.89], [-8.84, -1.94, 19.13], [-7.07, -4.7, 19.21], [-3.65, 2.76, 19.79], [-6.11, -1.94, 19.88], [-2.1, 0.35, 20.12], [-5.47, 0.0, 20.78], [-5.12, 3.73, 20.78], [-8.0, -1.62, 20.78], [-2.19, 2.1, 20.78], [-7.92, -3.38, 21.44], [-6.46, -5.63, 21.72], [-9.49, -0.98, 21.76], [-6.78, -0.95, 22.37], [-3.0, 1.81, 22.45], [-4.51, 4.06, 22.69], [-2.41, 3.72, 23.31], [-2.76, 0.05, 23.26], [-4.95, 2.12, 23.35], [-4.61, 5.82, 23.36], [-4.81, 0.31, 24.01], [-8.92, -1.88, 24.21], [-6.99, -4.62, 24.44], [-3.64, 2.76, 24.97], [-6.16, -1.93, 25.02], [-2.04, 0.3, 25.48], [-5.49, 0.12, 25.84], [-5.25, 3.54, 25.83], [-7.96, -1.72, 25.87], [-2.09, 2.17, 25.88], [-7.78, -3.42, 26.9], [-6.43, -5.81, 26.98], [-9.68, -1.24, 26.92], [-1.42, -0.92, 7.06], [-8.47, 2.19, 7.19], [-5.58, -3.34, 7.29], [-7.41, 3.79, 7.83], [-8.11, 0.3, 7.8], [-5.24, -5.13, 8.1], [-5.51, -1.53, 7.97], [-10.21, 0.36, 8.13], [-3.46, -2.02, 8.82], [-6.42, 2.68, 9.03], [-4.46, -4.66, 9.73], [-5.49, 5.62, 9.67], [-7.66, 0.34, 9.86], [-0.13, -0.09, 10.69], [-5.9, -3.63, 10.62], [-2.66, -1.64, 10.46], [-7.54, 2.08, 10.54], [-7.24, 4.1, 11.2], [-5.8, 1.73, 11.47], [-4.05, -0.95, 11.51], [-1.26, -0.99, 12.12], [-8.51, 1.81, 12.19], [-5.18, -3.38, 12.45], [-7.86, 3.73, 13.11], [-8.2, 0.0, 13.11], [-5.61, -5.35, 13.11], [-5.27, -1.62, 13.11], [-10.31, 0.35, 13.78], [-3.37, -1.94, 14.01], [-6.38, 2.76, 14.1], [-4.34, -4.7, 14.68], [-5.41, 5.52, 14.77], [-7.57, 0.35, 15.0], [-10.94, 0.0, 15.67], [-5.81, -3.73, 15.67], [-2.53, -1.62, 15.67], [-7.66, 2.1, 15.67], [-7.22, 4.07, 16.33], [-5.76, 1.79, 16.57], [-3.99, -0.97, 16.66], [-1.26, -0.97, 17.23], [-8.5, 1.79, 17.32], [-5.18, -3.38, 17.56], [-7.86, 3.73, 18.22], [-8.2, 0.0, 18.22], [-5.61, -5.35, 18.22], [-5.27, -1.62, 18.22], [-10.31, 0.35, 18.89], [-3.37, -1.94, 19.13], [-6.38, 2.76, 19.21], [-4.34, -4.7, 19.79], [-5.41, 5.52, 19.88], [-7.57, 0.35, 20.12], [-10.94, 0.0, 20.78], [-5.81, -3.73, 20.78], [-2.53, -1.62, 20.78], [-7.66, 2.1, 20.78], [-7.22, 4.07, 21.44], [-5.77, 1.78, 21.68], [-4.03, -0.98, 21.77], [-1.3, -0.96, 22.35], [-8.5, 1.77, 22.43], [-5.2, -3.36, 22.71], [-7.85, 3.62, 23.43], [-8.36, -0.06, 23.2], [-5.55, -5.33, 23.37], [-5.28, -1.58, 23.31], [-10.33, 0.34, 23.99], [-3.4, -2.01, 24.21], [-6.38, 2.72, 24.3], [-4.31, -4.8, 24.96], [-5.45, 5.52, 25.02], [-7.66, 0.17, 26.05], [-10.7, 0.09, 25.87], [-5.69, -3.75, 25.69], [-2.56, -1.57, 25.77], [-7.74, 2.16, 26.33], [-7.1, 4.13, 26.59], [-5.76, 1.82, 26.72], [-4.12, -0.93, 26.7], [-1.94, -1.3, 39.05], [-1.44, 0.76, 37.78], [-1.94, -1.3, 36.14], [-1.44, 0.77, 34.66], [-1.95, -1.31, 33.07], [-1.45, 0.76, 31.58], [-1.94, -1.3, 29.96], [-1.38, 0.91, 28.47], [-4.52, -2.96, 39.05], [-4.03, -0.89, 37.78], [-4.52, -2.96, 36.14], [-4.03, -0.89, 34.66], [-4.52, -2.96, 33.08], [-4.04, -0.89, 31.57], [-4.56, -2.98, 29.97], [-4.1, -0.89, 28.56], [-7.11, -4.62, 39.05], [-6.61, -2.55, 37.78], [-7.11, -4.62, 36.14], [-6.61, -2.55, 34.66], [-7.1, -4.62, 33.1], [-6.61, -2.54, 31.6], [-7.12, -4.62, 30.07], [-6.76, -2.56, 28.54], [-5.12, 3.67, 39.05], [-4.63, 5.74, 37.78], [-5.12, 3.67, 36.14], [-4.63, 5.74, 34.66], [-5.13, 3.67, 33.08], [-4.65, 5.73, 31.58], [-5.1, 3.7, 29.98], [-4.48, 5.8, 28.51], [-7.71, 2.01, 39.05], [-7.22, 4.08, 37.78], [-7.71, 2.01, 36.14], [-7.21, 4.08, 34.66], [-7.71, 2.01, 33.07], [-7.22, 4.08, 31.55], [-7.7, 2.0, 29.91], [-7.31, 4.08, 28.53], [-10.29, 0.35, 39.05], [-5.02, -5.03, 37.78], [-10.29, 0.35, 36.14], [-5.02, -5.03, 34.66], [-10.29, 0.35, 33.09], [-5.01, -5.03, 31.54], [-10.29, 0.34, 30.01], [-5.08, -5.21, 28.31], [-3.53, 1.18, 39.05], [-3.04, 3.25, 37.78], [-3.53, 1.18, 36.14], [-3.04, 3.25, 34.66], [-3.54, 1.18, 33.09], [-3.04, 3.25, 31.6], [-3.52, 1.19, 30.01], [-2.86, 3.26, 28.49], [-6.12, -0.48, 39.05], [-5.62, 1.59, 37.78], [-6.12, -0.48, 36.14], [-5.62, 1.6, 34.66], [-6.12, -0.47, 33.08], [-5.63, 1.6, 31.55], [-6.14, -0.47, 29.97], [-5.57, 1.66, 28.52], [-8.7, -2.13, 39.05], [-8.21, -0.06, 37.78], [-8.7, -2.13, 36.14], [-8.21, -0.06, 34.66], [-8.7, -2.12, 33.1], [-8.2, -0.05, 31.53], [-8.7, -2.13, 30.05], [-8.25, -0.13, 28.12]], "largest_force_eV_per_A": 0.058}, "run_times": ["structure search with the learned potential PET-MAD and D3 (232 atoms): 630 s on 16 vCPUs (AMD EPYC).", "r²SCAN+rVV10 potentials and edges of a bulk crystal in our DFT code (10 atoms): 6 s on 16 vCPUs (AMD EPYC).", "HSE06 band edges of a bulk crystal in our DFT code (10 atoms): 9 s on 16 vCPUs (AMD EPYC).", "r²SCAN+rVV10 relaxation of a slab in our DFT code, 7 runs (72 to 232 atoms): 88 to 1,262 s each on 16 vCPUs (AMD EPYC, Intel Xeon).", "r²SCAN+rVV10 single point of a slab in our DFT code, 3 runs (232 atoms): 307 to 356 s each on 60 vCPUs (AMD EPYC).", "r²SCAN+rVV10 single point of a slab in our DFT code, 4 runs (72 to 160 atoms): 39 to 172 s each on 16 vCPUs (AMD EPYC)."]}